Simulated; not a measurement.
{"property": "the segregation of a surface solute to a step, and its effect on the step's energy", "crystal": "hcp Ru", "terrace": "(0001)", "step": "the B step (close-packed, with a triangular microfacet)", "guest": "Al", "series": ["Solutes at the B step (close-packed, with a triangular microfacet) on Ru(0001), by the guest", "Al as a solute at steps, by the surface and its step"], "method": "Plane-wave PAW DFT in VASP 6.6.1, in r²SCAN+rVV10, PBEsol and RPBE, with the datasets Al and Ru (made for PBE), a cutoff of 400 eV and 0.3 eV of first-order Methfessel–Paxton smearing, from which the energies are extrapolated to none. In rVV10, b is 11.95. PBEsol relaxed the atoms, keeping their symmetry, until no force passed 0.019 eV/Å, with rough real-space projectors and 5 k-points in the whole zone. Each method's energy is a single point on that structure, stretched to the method's own bulk lattice, on 9 k-points in PBEsol and as dense a mesh in the others. The runs have no spin. There is no spin–orbit, zero-point or thermal term. No reconstruction was tried, though some real faces and edges have one. The slab is a (01-19) vicinal face of 138 atoms, about 5 layers thick with its lowest 69 atoms held, whose terraces are 10.5 Å wide on average, between A and B steps in turn. It has one guest in each 8.1 Å along the steps. All sites share that cell and k-mesh, and the single points have a dipole correction.", "definitions": "The guest took the place of one Ru atom in the top layer: in the terrace's middle, in the step's edge, or in its foot, which is the lower terrace's first bare row. It was also added against the step, where the next row would begin, and in each sort of hollow in the terrace's middle. Those slabs have one more Ru atom, which is counted at the bulk metal's energy, as if it came from a kink. Deeper sites, kinks and pairs of guests weren't tried, and any of them may lie lower. The binding is the lowest energy in the terrace's middle less the lowest at the step, so a positive one means that the guest gathers at steps. The ratio of occupancies is the Boltzmann factor of that alone, for dilute guests in equilibrium. The change in the step's energy is for moving one guest from the terraces to each 8.1 Å of step. Distances are PBEsol's, with the edge and the terrace's plane taken at the unrelaxed sites, and neighbours' coordinates are along the step, across it towards the lower terrace, and up from the terrace. A change in the work function is from the clean slab's, is converged only to about 0.04 eV, and is left out where a run's density hadn't settled enough for that.", "known_errors": "This method missed our check against 30 observations of whether a guest gathers at steps, which asked it to beat always guessing steps. The sign of r²SCAN+rVV10's binding was right in 27 of the 29 that it was run on, and PBEsol's and RPBE's in 28 of 30, exactly as many as by that guess. Every wrong sign was that of a binding within about 0.06 eV of zero, and r²SCAN+rVV10's for Fe in Pt compared unlike magnetic states. The test is weak: only two of the observed guests stay on terraces, several were seen as rows and not as single atoms, and it doesn't test the binding's size. Those counts are for our usual k-mesh. On a denser one, r²SCAN+rVV10's binding of S on Cu(100) goes from just under zero to 0.02 eV, which makes that sign wrong too. The cell's size is the largest numerical error that we found. In PBEsol tests of guests on Cu, Mo and Ru, terraces about 1.5 times as wide moved the binding by 0.01 to 0.12 eV, which is 5 to 40% of those over 0.1 eV. From five to seven layers, that of Cu in Mo ranged from 0.30 to 0.35 eV. From five to eight, that of In in Cu fell from 0.13 to 0.09 eV, though on a denser k-mesh only from 0.11 to 0.10. Denser meshes moved four guests' bindings by at most 0.02 eV (17%), but that of S on a thinner slab of Cu(100) from 0.03 to 0.06 eV. For 40 guests on Cu and Ag that we chose for their sensitivity to the mesh, one 1.4 times as dense each way as our usual one moved the bindings by a median of 0.03 eV and by at most 0.05 eV, and those over 0.1 eV by 4 to 30%. On Al, a mesh 1.7 times as dense each way as our usual one moved them by up to 0.05 eV, which took that of Ag from 0.25 to 0.20 eV (20%). Relaxing in each method moved those of In and O on Cu, which have no spin, by under 0.01 eV (5%). In r²SCAN+rVV10 it lowered that of Mo in Cu, whose moment differs between methods, by 0.03 eV (19%). Randomly moved starts found no lower site in four cases.", "binding_to_the_step_eV": {"r²SCAN+rVV10": 0.08, "PBEsol": 0.11, "RPBE": 0.03}, "agreement": "Its sign is too close to tell in at least one method, which is within 0.05 eV of zero.", "energies_relative_to_that_in_the_terrace_eV": {"in the edge": {"r²SCAN+rVV10": -0.08, "PBEsol": -0.11, "RPBE": -0.03}, "in the foot": {"r²SCAN+rVV10": 0.71, "PBEsol": 0.74, "RPBE": 0.57}, "added against the step": {"r²SCAN+rVV10": 0.47, "PBEsol": 0.38, "RPBE": 0.47}, "added on the terrace": {"r²SCAN+rVV10": 1.26, "PBEsol": 1.22, "RPBE": 1.21}}, "lowest_at_the_step": {"r²SCAN+rVV10": "in the edge", "PBEsol": "in the edge", "RPBE": "in the edge"}, "check_of_the_k_mesh": "On the relaxations' mesh, which is about 1.5 times as coarse each way, PBEsol's binding changes by +32 meV (29%), and its energies relative to the terrace by up to 54 meV. The values' own mesh usually errs by much less.", "log10_of_the_ratio_of_the_best_step_site's_occupancy_to_the_best_terrace_site's": {"25 °C": {"r²SCAN+rVV10": 1.3, "PBEsol": 1.9, "RPBE": 0.5}, "200 °C": {"r²SCAN+rVV10": 0.8, "PBEsol": 1.2, "RPBE": 0.3}, "400 °C": {"r²SCAN+rVV10": 0.6, "PBEsol": 0.8, "RPBE": 0.2}}, "change_in_the_step's_energy_at_this_coverage_meV_per_ang": {"r²SCAN+rVV10": -10, "PBEsol": -14, "RPBE": -4}, "clean_A_and_B_steps_mean_energy_from_thicker_slabs_meV_per_ang": {"r²SCAN+rVV10": 229, "PBEsol": 230, "RPBE": 187}, "sites": [{"site": 1, "place": "in the terrace", "nearest_atoms": "3 Ru beneath the surface at 2.70 to 2.72 Å and 6 Ru of the terrace at 2.73 to 2.76 Å", "above_the_terrace's_plane_ang": 0.08, "energy_relative_to_that_in_the_terrace_eV": {"r²SCAN+rVV10": 0.0, "PBEsol": 0.0, "RPBE": 0.0}, "neighbours_from_the_guest_ang": ["Ru 0.00 -1.55 -2.22", "Ru 1.34 0.77 -2.24", "Ru -1.34 0.77 -2.24", "Ru 1.36 2.37 -0.18", "Ru -1.36 2.37 -0.18", "Ru 1.37 -2.36 -0.13", "Ru -1.37 -2.36 -0.13", "Ru 2.75 -0.01 -0.14", "Ru -2.75 -0.01 -0.14"]}, {"site": 2, "place": "in the edge", "nearest_atoms": "1 Ru beneath the surface at 2.62 Å, 2 Ru of the foot at 2.64 Å, 2 Ru of the terrace at 2.69 Å and 2 Ru of the edge at 2.73 Å", "beyond_the_edge_ang": -0.07, "above_the_edge_ang": -0.03, "energy_relative_to_that_in_the_terrace_eV": {"r²SCAN+rVV10": -0.08, "PBEsol": -0.11, "RPBE": -0.03}, "neighbours_from_the_guest_ang": ["Ru 0.00 -1.50 -2.14", "Ru 1.34 0.88 -2.10", "Ru -1.34 0.88 -2.10", "Ru 1.37 -2.32 -0.04", "Ru -1.37 -2.32 -0.04", "Ru 2.72 -0.03 -0.08", "Ru -2.72 -0.03 -0.08"]}, {"site": 3, "place": "in the foot", "nearest_atoms": "2 Ru of the edge at 2.57 Å, 5 Ru beneath the surface at 2.65 to 2.80 Å, 2 Ru of the terrace at 2.68 Å and 2 Ru of the foot at 2.73 Å", "beyond_the_edge_ang": 0.87, "above_the_edge_ang": -2.05, "energy_relative_to_that_in_the_terrace_eV": {"r²SCAN+rVV10": 0.71, "PBEsol": 0.74, "RPBE": 0.57}, "neighbours_from_the_guest_ang": ["Ru -1.35 -1.00 1.95", "Ru 1.35 -1.00 1.95", "Ru 0.00 1.47 -2.21", "Ru -1.38 2.30 -0.11", "Ru 1.38 2.30 -0.11", "Ru -1.34 -0.85 -2.20", "Ru 1.34 -0.85 -2.20", "Ru 2.73 -0.05 -0.02", "Ru -2.73 -0.05 -0.02", "Ru -1.35 -2.46 -0.08", "Ru 1.35 -2.46 -0.08"]}, {"site": 4, "place": "added against the step", "nearest_atoms": "1 Ru of the foot at 2.50 Å, 2 Ru of the terrace at 2.59 Å and 2 Ru of the edge at 2.66 Å", "beyond_the_edge_ang": 2.21, "above_the_edge_ang": -0.15, "energy_relative_to_that_in_the_terrace_eV": {"r²SCAN+rVV10": 0.47, "PBEsol": 0.38, "RPBE": 0.47}, "neighbours_from_the_guest_ang": ["Ru 0.00 -1.46 -2.03", "Ru 1.38 0.94 -1.98", "Ru -1.38 0.94 -1.98", "Ru 1.36 -2.29 0.07", "Ru -1.36 -2.29 0.07"]}, {"site": 5, "place": "added on the terrace, in an hcp hollow", "nearest_atoms": "3 Ru of the terrace at 2.47 to 2.48 Å", "above_the_terrace's_plane_ang": 1.83, "energy_relative_to_that_in_the_terrace_eV": {"r²SCAN+rVV10": 1.26, "PBEsol": 1.22, "RPBE": 1.21}, "neighbours_from_the_guest_ang": ["Ru 1.40 0.80 -1.87", "Ru -1.40 0.80 -1.87", "Ru 0.00 -1.64 -1.86"]}, {"site": 6, "place": "added on the terrace, in an fcc hollow", "nearest_atoms": "3 Ru of the terrace at 2.49 to 2.50 Å", "above_the_terrace's_plane_ang": 1.86, "energy_above_this_place's_lowest_in_the_relaxations_eV": {"PBEsol": 0.15}}], "clean_slab_in_PBEsol": {"work_function_eV": 4.86, "atom_of_the_terrace": {"neighbours_within_3.1_ang": 9, "filled_d_states'_centre_relative_to_the_Fermi_level_eV": -2.71}, "atom_of_the_foot": {"neighbours_within_3.1_ang": 11, "filled_d_states'_centre_relative_to_the_Fermi_level_eV": -3.09}, "atom_of_the_edge": {"neighbours_within_3.1_ang": 7, "filled_d_states'_centre_relative_to_the_Fermi_level_eV": -2.6}}, "bulk_lattices_ang": {"r²SCAN+rVV10": {"a": 2.701, "c": 4.253}, "PBEsol": {"a": 2.687, "c": 4.235}, "RPBE": {"a": 2.728, "c": 4.299}}, "run_times": ["r²SCAN+rVV10 fit of a bulk lattice, in VASP (2 atoms): 517 s on 16 vCPUs (AMD EPYC).", "PBEsol fit of a bulk lattice, in VASP (2 atoms): 189 s on 16 vCPUs (AMD EPYC).", "RPBE fit of a bulk lattice, in VASP (2 atoms): 158 s on 16 vCPUs (AMD EPYC).", "PBEsol relaxation of a slab, in VASP, 10 runs (46 to 139 atoms): 730 to 2,931 s each on 32 vCPUs (AMD EPYC, Intel Xeon).", "PBEsol single point of a slab, in VASP, 10 runs (138 to 139 atoms): 1,896 to 4,052 s each on 32 vCPUs (AMD EPYC, Intel Xeon).", "r²SCAN+rVV10 single point of a slab, in VASP, 8 runs (138 to 139 atoms): 2,601 to 5,238 s each on 32 vCPUs (AMD EPYC, Intel Xeon).", "RPBE single point of a slab, in VASP, 8 runs (138 to 139 atoms): 2,100 to 3,134 s each on 32 vCPUs (AMD EPYC)."]}